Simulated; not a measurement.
{"property": "how strain changes a point defect's energies", "host": "zinc-blende GaAs", "formula": "GaAs", "defect": "Cu on a site of Ga paired with Si on a site of As", "symbol": "Cu_Ga–Si_As", "method": "Plane-wave PAW DFT, in a supercell of 256 sites with one k-point away from Γ, Gaussian smearing of 0.01 eV and no symmetry, at 0 K and without vibrations, dispersion or spin–orbit coupling. Each charge starts from its own lowest site, structure and spin, which a search of many sites, rebonded shapes and random moves had found in r²SCAN and HSE06, without strain and with an older build. HSE06 relaxed the atoms to 0.005 eV/Å without strain, and to 0.01 at each strain of the series. DD-r²SCAN and r²SCAN each moved the atoms again, without strain. Each method has its own lattice and elastic constants, and its cutoff's middle is 390 eV in HSE06, 450 eV in DD-r²SCAN and 450 eV in r²SCAN. DD-r²SCAN is a dielectric-dependent global hybrid on r²SCAN, whose 8.6% of exact exchange is the inverse of r²SCAN's optical permittivity. G₀W₀ gives only the slope of the host's gap, on r²SCAN's orbitals and lattice and among 6×6×6 k-points, and warned that its gap or screening isn't converged. Each relaxed cell was searched for lower electronic states, with an open shell's net spin held. A strained one starts from the unstrained structure and magnetic order, so another form may come lower under strain. Dipoles come from the stress less the perfect supercell's, averaged over the defect's own symmetry. Charged formation energies have Kumagai and Oba's correction, with r²SCAN's static permittivity and its slope in the strain. Their dipoles take the band edge's own slope, in place of the program's estimated offset.", "known_error": "Against measurements, and as a share of their mean size, HSE06 missed the volumes of 12 dopants in Si, Ge, GaAs and diamond by 20% on average, the pressure shifts of 16 levels in Si, Ge, GaAs and InP by 19%, and the traceless dipoles of 6 defects in Si and diamond by 26%, with every clear sign right. Most of those levels' shifts are largely the band's own. No other host was checked, and so no oxide or nitride.", "definitions": "Strain and stress are positive in tension. The conventional cell's a lies along x and its b in the plane of x and y, and tensors are listed as xx, yy, zz, yz, xz and xy. The elastic dipole is minus the formation energy's slope in the strain, with the atoms' chemical potentials fixed. The relaxation volume is that energy's slope in the pressure, where 1 Å³ is 6.24 meV/GPa. It's the crystal's change of volume at a fixed number of sites. An atom's listed neighbours are only its nearest, and may leave out bonds that are over about a tenth longer. A charged defect's values depend on where its electrons go, and have the Fermi level tied to the valence band's top unless they name the conduction band. Where a strain splits either edge, dipoles and slopes take its mean, while the series takes the highest valence state and the lowest conduction one. Under biaxial strain the crystal is a film on the named plane with a free face, and under uniaxial stress a bar along the named direction with free sides, both by linear elasticity. Slopes are for the printed orientation under each equivalent plane or direction. The series takes at each sign the one that lowers the energy most, as if the defect could turn. Each charge is oriented and turned by itself, so the difference of two charges' printed slopes needn't be a level's.", "notes": ["At the charge -2: In the search this pair lay above its separated parts at every Fermi level, so it isn't bound, and would last only while they can't move.", "At the charge -3: In the search this pair lay above its separated parts at every Fermi level, so it isn't bound, and would last only while they can't move.", "In HSE06 the correction for the charge's images gives +3 Å³ of the relaxation volume of the charge -3, which is less sure for that."], "host_crystal": {"space_group": "F-43m", "a_b_c_Å": {"HSE06": [5.684, 5.684, 5.684], "DD-r²SCAN": [5.658, 5.658, 5.658], "r²SCAN": [5.668, 5.668, 5.668]}, "volume_per_atom_Å3": {"HSE06": 22.95, "DD-r²SCAN": 22.64, "r²SCAN": 22.76}, "bulk_modulus_GPa": {"HSE06": 72, "DD-r²SCAN": 75, "r²SCAN": 72}, "elastic_constants_in_HSE06_GPa": {"C11": 117, "C12": 50, "C44": 60}, "band_gap_eV": {"HSE06": 1.28, "DD-r²SCAN": 1.4, "r²SCAN": 0.96}, "gap_under_pressure_meV_per_GPa": {"HSE06": 117.0, "DD-r²SCAN": 113.9, "r²SCAN": 110.7, "G₀W₀": 123.9}, "dipole_to_add_per_unit_charge_for_the_conduction_band_in_HSE06_eV": [8.4, 8.4, 8.4, 0.0, 0.0, 0.0]}, "states": [{"charge": -1, "net_spin_μB": 0, "structure_in_HSE06": {"point_group_within_0.04_Å": "3m", "in_words": "One Cu has 3 As at 2.37 Å and 1 Si at 2.47 Å, and lies on a site of Ga, which in the perfect crystal has 4 neighbours at a mean 2.46 Å. One Si has 3 Ga at 2.42 Å and 1 Cu at 2.47 Å, and lies on a site of As, which in the perfect crystal has 4 neighbours at a mean 2.46 Å.", "nearest_atoms_Å": ["Si 0.71 0.71 -0.71", "Cu -0.71 -0.71 0.71", "As -1.99 -1.99 -0.82", "As 0.82 -1.99 1.98", "As -1.99 0.82 1.98", "Ga 2.10 2.10 0.69", "Ga 2.10 -0.69 -2.10", "Ga -0.69 2.10 -2.10"]}, "Bader_charges_and_volumes_in_HSE06": "Cu +0.10 e and 16.9 Å³; Si -0.08 e and 24.1 Å³; the perfect host's As -0.82 e and 29.4 Å³; the perfect host's Ga +0.82 e and 16.5 Å³", "elastic_dipole_eV": {"HSE06": [-3.0, -3.0, -3.0, 4.4, 4.4, -4.4], "DD-r²SCAN": [-3.3, -3.3, -3.3, 4.5, 4.5, -4.5], "r²SCAN": [-3.4, -3.4, -3.4, 4.4, 4.4, -4.4]}, "relaxation_volume_Å3": {"HSE06": -6.6, "DD-r²SCAN": -7.0, "r²SCAN": -7.6}, "relaxation_volume_with_the_Fermi_level_at_the_conduction_band_Å3": {"HSE06": -25.3, "DD-r²SCAN": -25.3, "r²SCAN": -25.3}, "slopes_of_the_formation_energy": {"meV_per_%_of_biaxial_strain": {"(0 0 1), (0 1 0), (1 0 0)": {"HSE06": 34, "DD-r²SCAN": 38, "r²SCAN": 39}}, "meV_per_%_of_strain_under_uniaxial_stress": {"[1 1 0], [1 0 -1], [0 1 -1]": {"HSE06": 61, "DD-r²SCAN": 64, "r²SCAN": 64}, "[1 -1 0], [0 1 1], [1 0 1]": {"HSE06": -28, "DD-r²SCAN": -27, "r²SCAN": -25}}}}, {"charge": -2, "net_spin_μB": 1, "structure_in_HSE06": {"point_group_within_0.04_Å": "3m", "in_words": "One Cu has 1 Si at 2.37 Å and 3 As at 2.38 Å, and lies on a site of Ga, which in the perfect crystal has 4 neighbours at a mean 2.46 Å. One Si has 1 Cu at 2.37 Å and 3 Ga at 2.39 Å, and lies on a site of As, which in the perfect crystal has 4 neighbours at a mean 2.46 Å. The largest moments, in μB, are 0.30 on Si and 0.21 on Cu.", "nearest_atoms_Å": ["Si 0.69 0.69 -0.68", "Cu -0.69 -0.69 0.69", "As -2.02 -2.02 -0.76", "As 0.76 -2.02 2.02", "As -2.02 0.76 2.02", "Ga 2.09 2.09 0.64", "Ga 2.09 -0.64 -2.09", "Ga -0.64 2.09 -2.09"]}, "Bader_charges_and_volumes_in_HSE06": "Cu +0.10 e and 16.6 Å³; Si -0.11 e and 23.5 Å³", "elastic_dipole_eV": {"HSE06": [-2.0, -2.0, -2.0, 2.3, 2.3, -2.3], "DD-r²SCAN": [-2.3, -2.3, -2.3, 2.3, 2.3, -2.3], "r²SCAN": [-2.5, -2.5, -2.5, 2.2, 2.2, -2.2]}, "relaxation_volume_Å3": {"HSE06": -4.4, "DD-r²SCAN": -4.9, "r²SCAN": -5.6}, "relaxation_volume_with_the_Fermi_level_at_the_conduction_band_Å3": {"HSE06": -41.9, "DD-r²SCAN": -41.4, "r²SCAN": -41.1}, "slopes_of_the_formation_energy": {"meV_per_%_of_biaxial_strain": {"(0 0 1), (0 1 0), (1 0 0)": {"HSE06": 23, "DD-r²SCAN": 26, "r²SCAN": 29}}, "meV_per_%_of_strain_under_uniaxial_stress": {"[1 1 0], [1 0 -1], [0 1 -1]": {"HSE06": 34, "DD-r²SCAN": 36, "r²SCAN": 37}, "[1 -1 0], [0 1 1], [1 0 1]": {"HSE06": -12, "DD-r²SCAN": -11, "r²SCAN": -9}}}}, {"charge": -3, "net_spin_μB": 0, "structure_in_HSE06": {"point_group_within_0.04_Å": "3m", "in_words": "One Cu has 1 Si at 2.27 Å and 3 As at 2.37 Å, and lies on a site of Ga, which in the perfect crystal has 4 neighbours at a mean 2.46 Å. One Si has 1 Cu at 2.27 Å and 3 Ga at 2.36 Å, and lies 0.18 Å from a site of As, which in the perfect crystal has 4 neighbours at a mean 2.46 Å.", "nearest_atoms_Å": ["Si -0.66 -0.66 -0.66", "Cu 0.66 0.66 0.66", "Ga 0.55 -2.09 -2.09", "Ga -2.09 0.55 -2.09", "Ga -2.09 -2.09 0.55", "As 2.03 2.03 -0.70", "As 2.03 -0.70 2.03", "As -0.70 2.03 2.03"]}, "Bader_charges_and_volumes_in_HSE06": "Cu +0.05 e and 16.4 Å³; Si -0.05 e and 22.3 Å³", "elastic_dipole_eV": {"HSE06": [-0.5, -0.5, -0.5, 0.1, 0.1, 0.1], "DD-r²SCAN": [-0.8, -0.8, -0.8, 0.1, 0.1, 0.1], "r²SCAN": [-1.1, -1.1, -1.1, 0.1, 0.1, 0.1]}, "relaxation_volume_Å3": {"HSE06": -1.2, "DD-r²SCAN": -1.7, "r²SCAN": -2.4}, "relaxation_volume_with_the_Fermi_level_at_the_conduction_band_Å3": {"HSE06": -57.4, "DD-r²SCAN": -56.4, "r²SCAN": -55.6}, "slopes_of_the_formation_energy": {"meV_per_%_of_biaxial_strain": {"(0 0 1), (0 1 0), (1 0 0)": {"HSE06": 6, "DD-r²SCAN": 9, "r²SCAN": 12}}, "meV_per_%_of_strain_under_uniaxial_stress": {"[1 1 0], [0 1 1], [1 0 1]": {"HSE06": 2, "DD-r²SCAN": 4, "r²SCAN": 5}, "[1 -1 0], [1 0 -1], [0 1 -1]": {"HSE06": 4, "DD-r²SCAN": 5, "r²SCAN": 7}}}}], "levels": [{"transition": "(-1/-2)", "above_the_valence_band_eV": {"HSE06": 0.74, "DD-r²SCAN": 0.74, "r²SCAN": 0.59}, "growth_of_its_distance_from_the_valence_band_meV_per_GPa": {"HSE06": 13, "DD-r²SCAN": 13, "r²SCAN": 12}, "growth_of_its_distance_from_the_conduction_band_meV_per_GPa": {"HSE06": 104, "DD-r²SCAN": 101, "r²SCAN": 98}}, {"transition": "(-2/-3)", "notes": ["In HSE06 and r²SCAN it lies outside the gap."], "above_the_valence_band_eV": {"HSE06": 1.34, "DD-r²SCAN": 1.36, "r²SCAN": 1.13}, "growth_of_its_distance_from_the_valence_band_meV_per_GPa": {"HSE06": 20, "DD-r²SCAN": 20, "r²SCAN": 20}, "growth_of_its_distance_from_the_conduction_band_meV_per_GPa": {"HSE06": 97, "DD-r²SCAN": 94, "r²SCAN": 90}}], "agreement_of_the_methods": "Each of the defect's volumes and slopes has 3 methods. Of the 17 that aren't close to zero, they agree on every sign, and their range is a median 8% of the largest size. They agree on the order of the charges' volumes.", "series_in_HSE06": {"hydrostatic_pressure": {"volume_change_%": [-1.5, 0.0, 1.5], "pressure_GPa": [1.12, 0.0, -1.04], "band_gap_eV": [1.413, 1.285, 1.158], "charge_-1": {"change_in_formation_energy_meV": [-46, 0, 41], "mean_distance_from_Cu_to_its_3_nearest_As_Å": [2.352, 2.365, 2.379], "mean_distance_from_Si_to_its_3_nearest_Ga_Å": [2.406, 2.417, 2.428]}, "charge_-2": {"change_in_formation_energy_meV": [-31, 0, 26], "mean_distance_from_Cu_to_its_1_nearest_Si_Å": [2.359, 2.374, 2.39], "mean_distance_from_Si_to_its_1_nearest_Cu_Å": [2.359, 2.374, 2.39]}, "charge_-3": {"change_in_formation_energy_meV": [-9, 0, 3], "mean_distance_from_Cu_to_its_1_nearest_Si_Å": [2.261, 2.27, 2.28], "mean_distance_from_Si_to_its_1_nearest_Cu_Å": [2.261, 2.27, 2.28]}, "(-1/-2)_above_the_valence_band_eV": [0.751, 0.736, 0.72], "(-2/-3)_above_the_valence_band_eV": [1.366, 1.344, 1.32], "notes": ["At 0 and +1.5%, (-2/-3) lies in the conduction band, so the charge -3 isn't stable in the gap there, though the supercell holds it."]}, "biaxial_strain_on_(0 0 1)_unless_another_is_named": {"strain_%": [-2.0, -1.0, 0.0, 1.0, 2.0], "stress_GPa": [-2.67, -1.29, 0.0, 1.2, 2.32], "volume_change_per_unit_strain": 1.15, "band_gap_eV": [1.392, 1.342, 1.285, 1.114, 0.947], "rise_of_the_valence_top_beyond_its_mean_slope_meV": [82, 39, 0, 72, 141], "what_spin–orbit_coupling_would_add_to_that_rise_meV": [1, 1, 0, -29, -48], "charge_-1": {"change_in_formation_energy_meV": [-226, -92, 0, -55, -134], "mean_distance_from_Cu_to_its_3_nearest_As_Å": [2.348, 2.357, 2.365, 2.377, 2.389], "mean_distance_from_Si_to_its_3_nearest_Ga_Å": [2.402, 2.409, 2.417, 2.426, 2.435]}, "charge_-2": {"change_in_formation_energy_meV": [-240, -107, 0, -128, -262], "mean_distance_from_Cu_to_its_1_nearest_Si_Å": [2.346, 2.361, 2.374, 2.385, 2.392], "mean_distance_from_Si_to_its_1_nearest_Cu_Å": [2.346, 2.361, 2.374, 2.385, 2.392]}, "charge_-3": {"change_in_formation_energy_meV": [-271, -125, 0, -214, -424], "mean_distance_from_Cu_to_its_1_nearest_Si_Å": [2.256, 2.264, 2.27, 2.277, 2.284], "mean_distance_from_Si_to_its_1_nearest_Cu_Å": [2.256, 2.264, 2.27, 2.277, 2.284]}, "(-1/-2)_above_the_valence_band_eV": [0.722, 0.72, 0.736, 0.662, 0.608], "(-2/-3)_above_the_valence_band_eV": [1.312, 1.326, 1.344, 1.258, 1.182], "notes": ["At 0, +1% and +2%, (-2/-3) lies in the conduction band, so the charge -3 isn't stable in the gap there, though the supercell holds it."]}, "uniaxial_stress_along_[1 1 0]_unless_another_is_named": {"strain_%": [-1.0, 0.0, 1.0], "stress_GPa": [-1.25, 0.0, 1.19], "volume_change_per_unit_strain": 0.56, "band_gap_eV": [1.27, 1.285, 1.2], "rise_of_the_valence_top_beyond_its_mean_slope_meV": [59, 0, 34], "what_spin–orbit_coupling_would_add_to_that_rise_meV": [-24, 0, -7], "charge_-1": {"direction": ["[1 1 0]", null, "[1 -1 0]"], "change_in_formation_energy_meV": [-137, 0, -62], "mean_distance_from_Cu_to_its_3_nearest_As_Å": [2.362, 2.365, 2.372], "mean_distance_from_Si_to_its_3_nearest_Ga_Å": [2.415, 2.417, 2.423]}, "charge_-2": {"direction": ["[1 1 0]", null, "[1 -1 0]"], "change_in_formation_energy_meV": [-159, 0, -81], "mean_distance_from_Cu_to_its_1_nearest_Si_Å": [2.362, 2.374, 2.376], "mean_distance_from_Si_to_its_1_nearest_Cu_Å": [2.362, 2.374, 2.376]}, "charge_-3": {"direction": ["[1 -1 0]", null, "[1 1 0]"], "change_in_formation_energy_meV": [-183, 0, -103], "mean_distance_from_Cu_to_its_1_nearest_Si_Å": [2.268, 2.27, 2.275], "mean_distance_from_Si_to_its_1_nearest_Cu_Å": [2.268, 2.27, 2.275]}, "(-1/-2)_above_the_valence_band_eV": [0.714, 0.736, 0.716], "(-2/-3)_above_the_valence_band_eV": [1.319, 1.344, 1.322], "notes": ["At -1%, 0 and +1%, (-2/-3) lies in the conduction band, so the charge -3 isn't stable in the gap there, though the supercell holds it."]}}, "run_times": ["HSE06 relaxation and search for lower states of the perfect supercell, in the DFT code (256 atoms): 90 s on one H200.", "HSE06 relaxation and search for lower states, in the DFT code, 3 runs (256 atoms): 109 to 124 s each on one H100.", "HSE06 relaxations and searches for lower states under strain of the perfect supercell, in the DFT code, 4 runs (256 atoms): 169 to 311 s each on one H200.", "HSE06 relaxations and searches for lower states under strain, in the DFT code, 3 runs (256 atoms): 773 to 894 s each on one H100.", "DD-r²SCAN relaxation and search for lower states of the perfect supercell, in the DFT code (256 atoms): 122 s on one H200.", "DD-r²SCAN relaxation and search for lower states, in the DFT code, 3 runs (256 atoms): 146 to 169 s each on one H100.", "r²SCAN relaxation and search for lower states of the perfect supercell, in the DFT code (256 atoms): 281 s on 32 vCPUs (AMD EPYC).", "r²SCAN relaxation and search for lower states, in the DFT code, 3 runs (256 atoms): 741 to 1,157 s each on 32 vCPUs (AMD EPYC 9755)."]}